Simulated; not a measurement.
{"property": "how strain changes a point defect's energies", "host": "polar Hf0.5Zr0.5O2 with its cations ordered", "formula": "HfZrO4", "defect": "La on a site of Zr paired with W on a site of Hf", "symbol": "La_Zr–W_Hf", "method": "Plane-wave PAW DFT, in a supercell of 144 sites with one k-point away from Γ, Gaussian smearing of 0.01 eV and no symmetry, at 0 K and without vibrations, dispersion or spin–orbit coupling. Each charge starts from its own lowest site, structure and spin, which a search of many sites, rebonded shapes and random moves had found in r²SCAN and HSE06, without strain and with an older build. HSE06 relaxed the atoms to 0.005 eV/Å without strain, and to 0.01 at each strain of the series. DD-r²SCAN and r²SCAN each moved the atoms again, without strain. Each method has its own lattice and elastic constants, and its cutoff's middle is 510 eV in HSE06, 570 eV in DD-r²SCAN and 570 eV in r²SCAN. DD-r²SCAN is a dielectric-dependent global hybrid on r²SCAN, whose 20.5% of exact exchange is the inverse of r²SCAN's optical permittivity. Each relaxed cell was searched for lower electronic states, with an open shell's net spin held. A strained one starts from the unstrained structure and magnetic order, so another form may come lower under strain. Dipoles come from the stress less the perfect supercell's, averaged over the defect's own symmetry. Charged formation energies have Kumagai and Oba's correction, with r²SCAN's static permittivity and its slope in the strain. Their dipoles take the band edge's own slope, in place of the program's estimated offset.", "known_error": "Against measurements, and as a share of their mean size, HSE06 missed the volumes of 12 dopants in Si, Ge, GaAs and diamond by 20% on average, the pressure shifts of 16 levels in Si, Ge, GaAs and InP by 19%, and the traceless dipoles of 6 defects in Si and diamond by 26%, with every clear sign right. Most of those levels' shifts are largely the band's own. No other host was checked, and so no oxide or nitride.", "definitions": "Strain and stress are positive in tension. The conventional cell's a lies along x and its b in the plane of x and y, and tensors are listed as xx, yy, zz, yz, xz and xy. The elastic dipole is minus the formation energy's slope in the strain, with the atoms' chemical potentials fixed. The relaxation volume is that energy's slope in the pressure, where 1 Å³ is 6.24 meV/GPa. It's the crystal's change of volume at a fixed number of sites. An atom's listed neighbours are only its nearest, and may leave out bonds that are over about a tenth longer. A charged defect's values depend on where its electrons go, and have the Fermi level tied to the valence band's top unless they name the conduction band. Where a strain splits either edge, dipoles and slopes take its mean, while the series takes the highest valence state and the lowest conduction one. Under biaxial strain the crystal is a film on the named plane with a free face, and under uniaxial stress a bar along the named direction with free sides, both by linear elasticity. The values hold only for the printed form and its copies under the host's symmetry. Any form on an unlike site or along an unlike bond wasn't strained, though it can lie close in energy and have slopes of the other sign.", "notes": ["By the search it can also take the charge -7, -5, -4, -3, -2 and +2, at which it wasn't strained.", "All the methods share a supercell and k-point that needn't have the host's symmetry. Where an unpaired electron has nearly equal orbitals to choose from, that can pick one or turn the dipole."], "host_crystal": {"space_group": "Pc", "a_b_c_Å": {"HSE06": [5.256, 5.046, 5.072], "DD-r²SCAN": [5.242, 5.034, 5.059], "r²SCAN": [5.265, 5.051, 5.078]}, "β_in_HSE06_degrees": 90.2, "volume_per_atom_Å3": {"HSE06": 11.21, "DD-r²SCAN": 11.13, "r²SCAN": 11.25}, "bulk_modulus_GPa": {"HSE06": 215, "DD-r²SCAN": 227, "r²SCAN": 214}, "elastic_constants_in_HSE06_GPa": {"C11": 370, "C12": 141, "C13": 105, "C22": 415, "C23": 132, "C25": 3, "C33": 406, "C35": 3, "C44": 95, "C46": -2, "C55": 88, "C66": 130}, "band_gap_eV": {"HSE06": 5.63, "DD-r²SCAN": 6.36, "r²SCAN": 4.47}, "gap_under_pressure_meV_per_GPa": {"HSE06": 10.9, "DD-r²SCAN": 13.5, "r²SCAN": 13.0}, "dipole_to_add_per_unit_charge_for_the_conduction_band_in_HSE06_eV": [-0.3, 3.6, 4.3, 0.0, 0.6, 0.0]}, "states": [{"charge": 1, "net_spin_μB": 0, "structure_in_HSE06": {"point_group_within_0.1_Å": "1", "in_words": "One La has 7 O at 2.28 to 2.44 Å and 1 O at 2.87 Å, and lies 0.15 Å from a site of Zr, which in the perfect crystal has 7 neighbours at a mean 2.16 Å. One W has 7 O at 1.81 to 2.27 Å, and lies on a site of Hf, which in the perfect crystal has 7 neighbours at a mean 2.15 Å. The host's other largest moves are O by 0.37 Å.", "nearest_atoms_Å": ["La -0.13 1.33 1.33", "W 0.14 -1.33 -1.33", "O -0.69 0.17 -1.93", "O 0.64 -0.55 0.28", "O 1.04 -2.56 -2.49", "O -1.12 -2.28 -0.15", "O 1.81 -0.34 -1.94", "O -1.44 -2.23 -2.53", "O 1.39 -2.73 -0.06", "O 1.27 2.56 2.65", "O -0.89 0.36 3.35", "O -2.12 0.33 0.44", "O 1.47 2.54 -0.07", "O -1.39 2.87 -0.08", "O -1.54 2.84 2.63", "O 1.72 -0.17 2.91"]}, "Bader_charges_and_volumes_in_HSE06": "La +2.20 e and 16.0 Å³; W +3.22 e and 8.5 Å³; the perfect host's Hf +2.78 e and 9.7 Å³; the perfect host's O -1.38 e and 11.9 Å³; the perfect host's Zr +2.74 e and 9.8 Å³", "elastic_dipole_eV": {"HSE06": [15.4, 12.3, 12.9, 4.0, -2.2, -3.1], "DD-r²SCAN": [15.0, 12.5, 12.7, 4.0, -2.2, -3.0], "r²SCAN": [14.6, 12.5, 12.6, 3.7, -1.9, -2.9]}, "relaxation_volume_Å3": {"HSE06": 10.2, "DD-r²SCAN": 9.5, "r²SCAN": 9.9}, "relaxation_volume_with_the_Fermi_level_at_the_conduction_band_Å3": {"HSE06": 12.0, "DD-r²SCAN": 11.7, "r²SCAN": 12.0}, "slopes_of_the_formation_energy": {"meV_per_%_of_biaxial_strain": {"(0 0 1)": {"HSE06": -202, "DD-r²SCAN": -199, "r²SCAN": -195}}, "meV_per_%_of_strain_under_uniaxial_stress": {"[1 0 0]": {"HSE06": -97, "DD-r²SCAN": -90, "r²SCAN": -87}}}}, {"charge": 0, "net_spin_μB": 1, "structure_in_HSE06": {"point_group_within_0.04_Å": "1", "in_words": "One La has 7 O at 2.28 to 2.44 Å and 1 O at 2.88 Å, and lies on a site of Zr, which in the perfect crystal has 7 neighbours at a mean 2.16 Å. One W has 7 O at 1.85 to 2.27 Å, and lies on a site of Hf, which in the perfect crystal has 7 neighbours at a mean 2.15 Å. The host's other largest moves are O by 0.37 Å. The largest moments, in μB, are 0.76 on W.", "nearest_atoms_Å": ["La -0.14 1.32 1.31", "W 0.14 -1.32 -1.31", "O 0.62 -0.58 0.31", "O -0.75 0.27 -1.98", "O 1.08 -2.58 -2.53", "O 1.78 -0.29 -2.00", "O -1.24 -2.27 -0.08", "O -1.44 -2.24 -2.53", "O 1.34 -2.77 -0.06", "O 1.26 2.55 2.65", "O -2.13 0.34 0.46", "O -0.89 0.36 3.35", "O 1.46 2.54 -0.07", "O -1.39 2.87 -0.08", "O -1.54 2.83 2.62", "O 1.72 -0.19 2.92"]}, "Bader_charges_and_volumes_in_HSE06": "La +2.20 e and 16.0 Å³; W +2.88 e and 9.7 Å³", "elastic_dipole_eV": {"HSE06": [10.5, 14.3, 13.4, 2.9, -2.3, -1.1], "DD-r²SCAN": [11.1, 15.1, 13.8, 2.9, -2.4, -1.1], "r²SCAN": [10.7, 14.7, 13.5, 2.7, -2.2, -1.1]}, "relaxation_volume_Å3": {"HSE06": 9.4, "DD-r²SCAN": 9.3, "r²SCAN": 9.6}, "slopes_of_the_formation_energy": {"meV_per_%_of_biaxial_strain": {"(0 0 1)": {"HSE06": -170, "DD-r²SCAN": -178, "r²SCAN": -173}}, "meV_per_%_of_strain_under_uniaxial_stress": {"[1 0 0]": {"HSE06": -42, "DD-r²SCAN": -41, "r²SCAN": -39}}}}, {"charge": -1, "net_spin_μB": 2, "structure_in_HSE06": {"point_group_within_0.04_Å": "1", "in_words": "One La has 7 O at 2.24 to 2.46 Å and 1 O at 2.90 Å, and lies on a site of Zr, which in the perfect crystal has 7 neighbours at a mean 2.16 Å. One W has 7 O at 1.93 to 2.25 Å, and lies on a site of Hf, which in the perfect crystal has 7 neighbours at a mean 2.15 Å. The host's other largest moves are O by 0.33 Å and O by 0.30 Å. The largest moments, in μB, are 1.51 on W.", "nearest_atoms_Å": ["La -0.15 1.34 1.30", "W 0.15 -1.34 -1.30", "O 0.74 -0.44 0.29", "O -0.79 0.36 -1.97", "O 1.16 -2.63 -2.55", "O -1.28 -2.24 -0.06", "O 1.81 -0.23 -2.07", "O 1.31 -2.74 -0.06", "O -1.47 -2.25 -2.57", "O 1.25 2.58 2.64", "O -2.15 0.38 0.47", "O -0.89 0.39 3.36", "O -1.39 2.90 -0.07", "O 1.46 2.57 -0.07", "O -1.56 2.86 2.62", "O 1.72 -0.16 2.94"]}, "Bader_charges_and_volumes_in_HSE06": "La +2.19 e and 16.0 Å³; W +2.49 e and 11.0 Å³", "elastic_dipole_eV": {"HSE06": [10.9, 18.2, 17.2, 3.8, -2.3, 0.1], "DD-r²SCAN": [12.2, 19.5, 18.4, 3.8, -2.4, 0.1], "r²SCAN": [11.3, 18.4, 17.5, 3.5, -2.3, 0.1]}, "relaxation_volume_Å3": {"HSE06": 11.3, "DD-r²SCAN": 11.7, "r²SCAN": 11.6}, "relaxation_volume_with_the_Fermi_level_at_the_conduction_band_Å3": {"HSE06": 9.5, "DD-r²SCAN": 9.5, "r²SCAN": 9.6}, "slopes_of_the_formation_energy": {"meV_per_%_of_biaxial_strain": {"(0 0 1)": {"HSE06": -191, "DD-r²SCAN": -207, "r²SCAN": -192}}, "meV_per_%_of_strain_under_uniaxial_stress": {"[1 0 0]": {"HSE06": -28, "DD-r²SCAN": -31, "r²SCAN": -27}}}}], "levels": [{"transition": "(+1/0)", "above_the_valence_band_eV": {"HSE06": 3.2, "DD-r²SCAN": 3.46, "r²SCAN": 2.57}, "growth_of_its_distance_from_the_valence_band_meV_per_GPa": {"HSE06": -5, "DD-r²SCAN": -1, "r²SCAN": -2}, "growth_of_its_distance_from_the_conduction_band_meV_per_GPa": {"HSE06": 16, "DD-r²SCAN": 15, "r²SCAN": 15}}, {"transition": "(0/-1)", "above_the_valence_band_eV": {"HSE06": 3.76, "DD-r²SCAN": 4.04, "r²SCAN": 3.07}, "growth_of_its_distance_from_the_valence_band_meV_per_GPa": {"HSE06": 12, "DD-r²SCAN": 15, "r²SCAN": 13}, "growth_of_its_distance_from_the_conduction_band_meV_per_GPa": {"HSE06": -1, "DD-r²SCAN": -1, "r²SCAN": 0}}], "agreement_of_the_methods": "Each of the defect's volumes and slopes has 3 methods. Of the 14 that aren't close to zero, they agree on every sign, and their range is a median 6% of the largest size. They agree on the order of the charges' volumes.", "series_in_HSE06": {"hydrostatic_pressure": {"volume_change_%": [-1.5, 0.0, 1.5], "pressure_GPa": [3.38, 0.0, -3.06], "band_gap_eV": [5.668, 5.627, 5.598], "charge_+1": {"change_in_formation_energy_meV": [196, 0, -218], "the_same_at_the_conduction_band_meV": [237, 0, -246], "mean_distance_from_La_to_its_7_nearest_O_Å": [2.364, 2.376, 2.389], "mean_distance_from_W_to_its_4_nearest_O_Å": [1.898, 1.889, 1.879]}, "charge_0": {"change_in_formation_energy_meV": [189, 0, -189], "mean_distance_from_La_to_its_7_nearest_O_Å": [2.363, 2.375, 2.387], "mean_distance_from_W_to_its_4_nearest_O_Å": [1.957, 1.959, 1.96]}, "charge_-1": {"change_in_formation_energy_meV": [235, 0, -219], "mean_distance_from_La_to_its_7_nearest_O_Å": [2.362, 2.374, 2.386], "mean_distance_from_W_to_its_5_nearest_O_Å": [2.05, 2.056, 2.061]}, "(+1/0)_above_the_valence_band_eV": [3.191, 3.198, 3.227], "(0/-1)_above_the_valence_band_eV": [3.808, 3.762, 3.732]}, "biaxial_strain_on_(0 0 1)": {"strain_%": [-2.0, -1.0, 0.0, 1.0, 2.0], "stress_GPa": [-10.21, -4.89, 0.0, 4.36, 8.01], "volume_change_per_unit_strain": 1.42, "band_gap_eV": [5.648, 5.638, 5.627, 5.625, 5.643], "rise_of_the_valence_top_beyond_its_mean_slope_meV": [0, -1, 0, -4, -19], "charge_+1": {"change_in_formation_energy_meV": [357, 189, 0, -220, -481], "the_same_at_the_conduction_band_meV": [378, 200, 0, -221, -465], "mean_distance_from_La_to_its_7_nearest_O_Å": [2.355, 2.365, 2.376, 2.388, 2.399], "mean_distance_from_W_to_its_4_nearest_O_Å": [1.905, 1.899, 1.889, 1.877, 1.859]}, "charge_0": {"change_in_formation_energy_meV": [324, 167, 0, -172, -350], "mean_distance_from_La_to_its_7_nearest_O_Å": [2.354, 2.364, 2.375, 2.386, 2.398], "mean_distance_from_W_to_its_4_nearest_O_Å": [1.952, 1.956, 1.959, 1.961, 1.962]}, "charge_-1": {"change_in_formation_energy_meV": [377, 192, 0, -186, -352], "mean_distance_from_La_to_its_7_nearest_O_Å": [2.354, 2.363, 2.374, 2.385, 2.397], "mean_distance_from_W_to_its_5_nearest_O_Å": [2.042, 2.05, 2.056, 2.062, 2.065]}, "(+1/0)_above_the_valence_band_eV": [3.166, 3.176, 3.198, 3.246, 3.33], "(0/-1)_above_the_valence_band_eV": [3.815, 3.788, 3.762, 3.748, 3.76]}, "uniaxial_stress_along_[1 0 0]": {"strain_%": [-1.0, 0.0, 1.0], "stress_GPa": [-3.24, 0.0, 2.98], "volume_change_per_unit_strain": 0.55, "band_gap_eV": [5.607, 5.627, 5.648], "charge_+1": {"change_in_formation_energy_meV": [92, 0, -103], "the_same_at_the_conduction_band_meV": [72, 0, -82], "mean_distance_from_La_to_its_7_nearest_O_Å": [2.372, 2.376, 2.38], "mean_distance_from_W_to_its_4_nearest_O_Å": [1.897, 1.889, 1.88]}, "charge_0": {"change_in_formation_energy_meV": [40, 0, -43], "mean_distance_from_La_to_its_7_nearest_O_Å": [2.371, 2.375, 2.378], "mean_distance_from_W_to_its_4_nearest_O_Å": [1.959, 1.959, 1.959]}, "charge_-1": {"change_in_formation_energy_meV": [28, 0, -28], "mean_distance_from_La_to_its_7_nearest_O_Å": [2.37, 2.374, 2.378], "mean_distance_from_W_to_its_5_nearest_O_Å": [2.055, 2.056, 2.057]}, "(+1/0)_above_the_valence_band_eV": [3.146, 3.198, 3.258], "(0/-1)_above_the_valence_band_eV": [3.75, 3.762, 3.777]}}, "run_times": ["HSE06 relaxation and search for lower states of the perfect supercell, in the DFT code (144 atoms): 38 s on one H100.", "HSE06 relaxation and search for lower states, in the DFT code, 3 runs (144 atoms): 37 to 60 s each on one H100.", "HSE06 relaxations and searches for lower states under strain of the perfect supercell, in the DFT code, 2 runs (144 atoms): 71 to 140 s each on one H200.", "HSE06 relaxations and searches for lower states under strain of the perfect supercell, in the DFT code (144 atoms): 72 s on one H100.", "HSE06 relaxations and searches for lower states under strain, in the DFT code, 3 runs (144 atoms): 264 to 316 s each on one H100.", "DD-r²SCAN relaxation and search for lower states of the perfect supercell, in the DFT code (144 atoms): 51 s on one H100.", "DD-r²SCAN relaxation and search for lower states, in the DFT code, 3 runs (144 atoms): 45 to 56 s each on one H100.", "r²SCAN relaxation and search for lower states of the perfect supercell, in the DFT code (144 atoms): 185 s on 8 vCPUs (AMD EPYC).", "r²SCAN relaxation and search for lower states, in the DFT code, 3 runs (144 atoms): 345 to 693 s each on 8 vCPUs (AMD EPYC 9755, Intel Xeon 6975P-C)."]}